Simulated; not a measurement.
{"series": "Thermal ALD on β-Mo₂N(001) from MoO2Cl2", "what_changes": "the co-reactant", "about": "These values are gathered from the members' own records, and the series may have further members that aren't given here. A pair of members is compared in the methods that have both. The methods disagree on it if two put it in opposite orders, each by more than any stated margin, and it's otherwise too close to tell if one is within that margin. Signs are counted likewise. A percentage is null where the mean size is within the margin. Agreement between methods doesn't show that they're right.", "quantities": [{"quantity": "the lowest temperature at which the film grows, limited or not, in K", "methods_and_checks": ["Our own mean-field simulations of thermal ALD on one face of the film, every 25 °C from 50 to 650 °C, with rate constants from plane-wave DFT: rev-vdW-DF2's structures and vibrations, and each functional's single points. Doses are 10 Pa of the precursor for 2 s and 100 Pa of each co-reactant for 10 s. optB88-vdW is close kin to rev-vdW-DF2, and RPBE has no dispersion, which can give a molecule a false barrier to landing. The model has only the film's own surface and buries free carbon only where a quantity says so, so it can miss the decomposition that ends a real window. It assumes that by-products never return, so that an uphill cycle can run, that a dose of Si or B limits itself, and that just one layer of a compound film can react in a cycle, and mixes freely. It also assumes that H and a co-reactant's own species don't crowd the precursor's, though in DFT's layers they do. Many windows rest on that, so a note gives rev-vdW-DF2's value with shared crowding where it differs. Each cycle has its own list of steps, whose choice can change a carbon-bearing precursor's growth hundreds of times, and decide whether there is any. A full layer can jam, since a step's products need their whole size in it, which can give a false lack of growth. Growth can be very sensitive to those sizes: making one residue 7% smaller cut one cycle's a hundredfold, and giving fragments that differ only in H their own sizes, in place of one, moved some onsets by over 200 K, in several functionals alike. Growth counts as the film's where it's near its composition, the precursor doesn't go on depositing with its residues, and no one foreign solid stays favoured, with over one atom a nm² of its foreign elements on the face, through all the doses (in unlimited growth, the precursor's) of the last cycle, or of most of the last ones where they swing. One usually is after some dose, so a real film may be impure. Growth doesn't count as self-limited where a longer dose of the precursor, or of a co-reactant with Al or Zn, was found to raise the deposit steeply, to several layers. All four functionals put every checked deposition from a halide, a carbonyl or RuO4 too far uphill, by about half of its enthalpy's mean size, so a lack of growth, or etching, may be false even where they agree. This model missed our pass mark against published processes (70% of each outcome right, and temperatures within 50 K, better than guessing their median and 75% in order). So did an earlier version, whose cases guided its changes. It ran at its own doses, on flat faces, and is fitted to no case, but wasn't built blind to any. Growth counted, self-limited or not, at any temperature that the paper tried, unless one foreign solid stayed favoured. The figures are rev-vdW-DF2's. Its new cases are too few for a pass. Of 6 processes that grew the metal, it grew it in 3, but all of those are just old cases with one more dose. In 6 that grew an oxide or a nitride, it grew no metal, but nothing else either. For 7 precursors, its temperatures of decomposition were a mean 219 K from the published ones (42% of the absolute temperature; +162 K with its sign), or 120 K (23%; +40 K) if their carbon can become graphite, against 85 K for guessing their median. Many of the published ones are only upper bounds, and one is disputed. On the old cases, which are no test of the changes, it grew the metal in 19 of the 24 that did (RPBE in 4, and rev-vdW-DF2 in 2 if every adsorbate crowds every other), and wrongly in 3 of the 11 that didn't. It was off by 78 K (16%; +58 K) in 18 lowest reported temperatures of growth, against 47 K for guessing, and by 267 K (50%; +255 K) in 8 of decomposition, or 126 K (24%; +37 K) with graphite, against 86 K. Temperatures outside 50 to 650 °C count as those ends, and without graphite 9 of the 15 precursors didn't decompose below 650 °C. Most of the processes that grew the metal burn the ligands of Ru, Rh or Ir, and none confirms the model's growth from a chloride, or of a silicide or an aluminide. The model also missed our pass mark on published processes for Co, Cu, Ni, Pt, W and four nitrides, with no silicide or aluminide among them. They were listed beforehand, but the model was then changed after runs on closely related cycles, and a few weren't calculated. In rev-vdW-DF2 it grew the metal in 13 of 15 that did (7 if every adsorbate crowds every other, and 4 in RPBE), though two of those were only a Cu precursor's own decomposition. The count stayed at 13 until more of nitrogen's steps were added, which made it 14, but that came after these results had been seen, so the gain is no test. It grew the metal in just 2 of 12 more that had been set aside as poorer tests. It grew a conducting nitride in 2 of 10 that did, and only from 450 °C. Of 28 that gave an oxide, another nitride or nothing, it wrongly grew the conductor in 11 (4 with that crowding), and nothing in 14. With O₂ or O₃ as the only co-reactant, all 12 processes of Co, Cu, Ni and W really gave oxides, but it gave the metal in 7. It was off by a mean 122 K (23% of the absolute temperature; +89 K with its sign) in 11 lowest reported temperatures of growth, most of all on the nitrides, against 79 K for guessing their median. In 11 temperatures of decomposition, many only bounds and none on Cu or Ni, it was off by 264 K (51%; +264 K), or 135 K (26%; +84 K) with graphite, against 66 K. Those figures count as 650 °C the 2 that didn't grow below that, and the 7 that didn't decompose (1 with graphite)."], "members": [{"member": "(CH3)2NNH2", "note": "None up to 923 K in rev-vdW-DF2, r²SCAN+rVV10, optB88-vdW and RPBE. On a nitride the model has only some of the states through which a real cycle may run, and the metal has to lose its halogens and organic ligands before it joins the film. That can decide the outcome, so a lack of growth may be false. In rev-vdW-DF2 a deposit of another composition grows at 425 to 650 °C, which doesn't count as the film. At 425 °C the solids gain 1.0 N for each Mo. MoO2Cl or MoOCl2 leaves as fast as its vapour pressure in the model allows at 450 °C in rev-vdW-DF2; 350 and 500 to 525 °C in r²SCAN+rVV10; 350 and 475 to 525 °C in optB88-vdW. That rate is an upper bound, and the pressure can be several powers of ten off, so any etching, onset or end of growth there is unsure. Near or below the simulated amounts of C* and N*, DFT's layers rebuild the face or react, so their saturation is unsure, and a real face may go on reacting."}, {"member": "(CH3)3CNH2", "note": "None up to 923 K in r²SCAN+rVV10 and RPBE. With shared crowding, none. On a nitride the model has only some of the states through which a real cycle may run, and the metal has to lose its halogens and organic ligands before it joins the film. That can decide the outcome, so a lack of growth may be false. In rev-vdW-DF2 a deposit of another composition grows at 525 to 575 °C, which doesn't count as the film. At 525 °C the solids gain 0.97 N for each Mo. MoO2Cl or MoOCl2 leaves as fast as its vapour pressure in the model allows at 450 °C in rev-vdW-DF2; 350 and 500 to 525 °C in r²SCAN+rVV10; 350 and 475 to 525 °C in optB88-vdW. That rate is an upper bound, and the pressure can be several powers of ten off, so any etching, onset or end of growth there is unsure.", "rev-vdW-DF2": 873.0, "optB88-vdW": 873.0}, {"member": "H2 and then NH3", "note": "None up to 923 K in rev-vdW-DF2, r²SCAN+rVV10 and optB88-vdW. On a nitride the model has only some of the states through which a real cycle may run, and the metal has to lose its halogens and organic ligands before it joins the film. That can decide the outcome, so a lack of growth may be false. In rev-vdW-DF2 a deposit of another composition grows at 350 to 650 °C, which doesn't count as the film. At 350 °C the solids gain 1.0 N for each Mo. MoO2Cl or MoOCl2 leaves as fast as its vapour pressure in the model allows at 450 °C in rev-vdW-DF2; 350 and 500 to 525 °C in r²SCAN+rVV10; 350 and 475 to 525 °C in optB88-vdW. That rate is an upper bound, and the pressure can be several powers of ten off, so any etching, onset or end of growth there is unsure. At 375 to 400 °C in rev-vdW-DF2; 400 °C in r²SCAN+rVV10; 375 °C in optB88-vdW the cycles don't settle, but swing, and their mean is given. Such swings need the model's uniform layer, and may not be real. Near or below the simulated amounts of N*, DFT's layers rebuild the face or react, so their saturation is unsure, and a real face may go on reacting.", "RPBE": 798.0}, {"member": "N2H4", "note": "None up to 923 K in rev-vdW-DF2, r²SCAN+rVV10, optB88-vdW and RPBE. On a nitride the model has only some of the states through which a real cycle may run, and the metal has to lose its halogens and organic ligands before it joins the film. That can decide the outcome, so a lack of growth may be false. In rev-vdW-DF2 a deposit of another composition grows at 400 to 650 °C, which doesn't count as the film. At 400 °C the solids gain 1.0 N for each Mo. MoO2Cl or MoOCl2 leaves as fast as its vapour pressure in the model allows at 450 °C in rev-vdW-DF2; 350 and 500 to 525 °C in r²SCAN+rVV10; 350 and 475 to 525 °C in optB88-vdW. That rate is an upper bound, and the pressure can be several powers of ten off, so any etching, onset or end of growth there is unsure. Near or below the simulated amounts of N*, DFT's layers rebuild the face or react, so their saturation is unsure, and a real face may go on reacting."}, {"member": "NH3", "note": "None up to 923 K in rev-vdW-DF2, r²SCAN+rVV10, optB88-vdW and RPBE. On a nitride the model has only some of the states through which a real cycle may run, and the metal has to lose its halogens and organic ligands before it joins the film. That can decide the outcome, so a lack of growth may be false. In rev-vdW-DF2 a deposit of another composition grows at 350 to 625 °C, which doesn't count as the film. At 350 °C the solids gain 1.0 N for each Mo. MoO2Cl or MoOCl2 leaves as fast as its vapour pressure in the model allows at 450 °C in rev-vdW-DF2; 350 and 500 to 525 °C in r²SCAN+rVV10; 350 and 475 to 525 °C in optB88-vdW. That rate is an upper bound, and the pressure can be several powers of ten off, so any etching, onset or end of growth there is unsure. Near or below the simulated amounts of N*, DFT's layers rebuild the face or react, so their saturation is unsure, and a real face may go on reacting."}, {"member": "NH3 and then H2", "note": "On a nitride the model has only some of the states through which a real cycle may run, and the metal has to lose its halogens and organic ligands before it joins the film. That can decide the outcome, so a lack of growth may be false. In rev-vdW-DF2 a deposit of another composition grows at 375 to 625 °C, which doesn't count as the film. At 375 °C the solids gain 0.94 N for each Mo. MoO2Cl or MoOCl2 leaves as fast as its vapour pressure in the model allows at 450 °C in rev-vdW-DF2; 350 and 500 to 550 °C in r²SCAN+rVV10; 350 and 475 to 525 °C in optB88-vdW. That rate is an upper bound, and the pressure can be several powers of ten off, so any etching, onset or end of growth there is unsure. At 300 and 375 °C in rev-vdW-DF2; 375 to 400 °C in r²SCAN+rVV10; 400 °C in optB88-vdW the cycles don't settle, but swing, and their mean is given. Such swings need the model's uniform layer, and may not be real. Near or below the simulated amounts of N*, DFT's layers rebuild the face or react, so their saturation is unsure, and a real face may go on reacting.", "rev-vdW-DF2": 923.0, "r²SCAN+rVV10": 748.0, "optB88-vdW": 898.0, "RPBE": 773.0}], "agreement": {"margin": 25.0, "all methods but RPBE": {"on_each_member's_sign": {"agree": 2, "disagree": 0}, "on_each_pair's_order": {"agree": 0, "disagree": 0, "too_close_to_tell": 1}}, "all methods": {"on_each_member's_sign": {"agree": 2, "disagree": 0}, "on_each_pair's_order": {"agree": 0, "disagree": 0, "too_close_to_tell": 1}}, "optB88-vdW against rev-vdW-DF2": {"on_each_member's_sign": {"agree": 2, "disagree": 0}, "on_each_pair's_order": {"agree": 0, "disagree": 0, "too_close_to_tell": 1}, "mean_difference": -12.5, "mean_absolute_difference_as_percent_of_the_mean_size": 1.4, "mean_absolute_difference_in_changes_between_members_as_percent_of_their_mean_size": 50.0}}}, {"quantity": "the width of the film's window of self-limited growth up to 400 °C, in K (25 for each temperature in it)", "methods_and_checks": ["Our own mean-field simulations of thermal ALD on one face of the film, every 25 °C from 50 to 650 °C, with rate constants from plane-wave DFT: rev-vdW-DF2's structures and vibrations, and each functional's single points. Doses are 10 Pa of the precursor for 2 s and 100 Pa of each co-reactant for 10 s. optB88-vdW is close kin to rev-vdW-DF2, and RPBE has no dispersion, which can give a molecule a false barrier to landing. The model has only the film's own surface and buries free carbon only where a quantity says so, so it can miss the decomposition that ends a real window. It assumes that by-products never return, so that an uphill cycle can run, that a dose of Si or B limits itself, and that just one layer of a compound film can react in a cycle, and mixes freely. It also assumes that H and a co-reactant's own species don't crowd the precursor's, though in DFT's layers they do. Many windows rest on that, so a note gives rev-vdW-DF2's value with shared crowding where it differs. Each cycle has its own list of steps, whose choice can change a carbon-bearing precursor's growth hundreds of times, and decide whether there is any. A full layer can jam, since a step's products need their whole size in it, which can give a false lack of growth. Growth can be very sensitive to those sizes: making one residue 7% smaller cut one cycle's a hundredfold, and giving fragments that differ only in H their own sizes, in place of one, moved some onsets by over 200 K, in several functionals alike. Growth counts as the film's where it's near its composition, the precursor doesn't go on depositing with its residues, and no one foreign solid stays favoured, with over one atom a nm² of its foreign elements on the face, through all the doses (in unlimited growth, the precursor's) of the last cycle, or of most of the last ones where they swing. One usually is after some dose, so a real film may be impure. Growth doesn't count as self-limited where a longer dose of the precursor, or of a co-reactant with Al or Zn, was found to raise the deposit steeply, to several layers. All four functionals put every checked deposition from a halide, a carbonyl or RuO4 too far uphill, by about half of its enthalpy's mean size, so a lack of growth, or etching, may be false even where they agree. This model missed our pass mark against published processes (70% of each outcome right, and temperatures within 50 K, better than guessing their median and 75% in order). So did an earlier version, whose cases guided its changes. It ran at its own doses, on flat faces, and is fitted to no case, but wasn't built blind to any. Growth counted, self-limited or not, at any temperature that the paper tried, unless one foreign solid stayed favoured. The figures are rev-vdW-DF2's. Its new cases are too few for a pass. Of 6 processes that grew the metal, it grew it in 3, but all of those are just old cases with one more dose. In 6 that grew an oxide or a nitride, it grew no metal, but nothing else either. For 7 precursors, its temperatures of decomposition were a mean 219 K from the published ones (42% of the absolute temperature; +162 K with its sign), or 120 K (23%; +40 K) if their carbon can become graphite, against 85 K for guessing their median. Many of the published ones are only upper bounds, and one is disputed. On the old cases, which are no test of the changes, it grew the metal in 19 of the 24 that did (RPBE in 4, and rev-vdW-DF2 in 2 if every adsorbate crowds every other), and wrongly in 3 of the 11 that didn't. It was off by 78 K (16%; +58 K) in 18 lowest reported temperatures of growth, against 47 K for guessing, and by 267 K (50%; +255 K) in 8 of decomposition, or 126 K (24%; +37 K) with graphite, against 86 K. Temperatures outside 50 to 650 °C count as those ends, and without graphite 9 of the 15 precursors didn't decompose below 650 °C. Most of the processes that grew the metal burn the ligands of Ru, Rh or Ir, and none confirms the model's growth from a chloride, or of a silicide or an aluminide. The model also missed our pass mark on published processes for Co, Cu, Ni, Pt, W and four nitrides, with no silicide or aluminide among them. They were listed beforehand, but the model was then changed after runs on closely related cycles, and a few weren't calculated. In rev-vdW-DF2 it grew the metal in 13 of 15 that did (7 if every adsorbate crowds every other, and 4 in RPBE), though two of those were only a Cu precursor's own decomposition. The count stayed at 13 until more of nitrogen's steps were added, which made it 14, but that came after these results had been seen, so the gain is no test. It grew the metal in just 2 of 12 more that had been set aside as poorer tests. It grew a conducting nitride in 2 of 10 that did, and only from 450 °C. Of 28 that gave an oxide, another nitride or nothing, it wrongly grew the conductor in 11 (4 with that crowding), and nothing in 14. With O₂ or O₃ as the only co-reactant, all 12 processes of Co, Cu, Ni and W really gave oxides, but it gave the metal in 7. It was off by a mean 122 K (23% of the absolute temperature; +89 K with its sign) in 11 lowest reported temperatures of growth, most of all on the nitrides, against 79 K for guessing their median. In 11 temperatures of decomposition, many only bounds and none on Cu or Ni, it was off by 264 K (51%; +264 K), or 135 K (26%; +84 K) with graphite, against 66 K. Those figures count as 650 °C the 2 that didn't grow below that, and the 7 that didn't decompose (1 with graphite)."], "members": [{"member": "(CH3)2NNH2", "note": "On a nitride the model has only some of the states through which a real cycle may run, and the metal has to lose its halogens and organic ligands before it joins the film. That can decide the outcome, so a lack of growth may be false. In rev-vdW-DF2 a deposit of another composition grows at 425 to 650 °C, which doesn't count as the film. At 425 °C the solids gain 1.0 N for each Mo. MoO2Cl or MoOCl2 leaves as fast as its vapour pressure in the model allows at 450 °C in rev-vdW-DF2; 350 and 500 to 525 °C in r²SCAN+rVV10; 350 and 475 to 525 °C in optB88-vdW. That rate is an upper bound, and the pressure can be several powers of ten off, so any etching, onset or end of growth there is unsure. Near or below the simulated amounts of C* and N*, DFT's layers rebuild the face or react, so their saturation is unsure, and a real face may go on reacting.", "rev-vdW-DF2": 0.0, "r²SCAN+rVV10": 0.0, "optB88-vdW": 0.0, "RPBE": 0.0}, {"member": "(CH3)3CNH2", "note": "On a nitride the model has only some of the states through which a real cycle may run, and the metal has to lose its halogens and organic ligands before it joins the film. That can decide the outcome, so a lack of growth may be false. In rev-vdW-DF2 a deposit of another composition grows at 525 to 575 °C, which doesn't count as the film. At 525 °C the solids gain 0.97 N for each Mo. MoO2Cl or MoOCl2 leaves as fast as its vapour pressure in the model allows at 450 °C in rev-vdW-DF2; 350 and 500 to 525 °C in r²SCAN+rVV10; 350 and 475 to 525 °C in optB88-vdW. That rate is an upper bound, and the pressure can be several powers of ten off, so any etching, onset or end of growth there is unsure.", "rev-vdW-DF2": 0.0, "r²SCAN+rVV10": 0.0, "optB88-vdW": 0.0, "RPBE": 0.0}, {"member": "H2 and then NH3", "note": "On a nitride the model has only some of the states through which a real cycle may run, and the metal has to lose its halogens and organic ligands before it joins the film. That can decide the outcome, so a lack of growth may be false. In rev-vdW-DF2 a deposit of another composition grows at 350 to 650 °C, which doesn't count as the film. At 350 °C the solids gain 1.0 N for each Mo. MoO2Cl or MoOCl2 leaves as fast as its vapour pressure in the model allows at 450 °C in rev-vdW-DF2; 350 and 500 to 525 °C in r²SCAN+rVV10; 350 and 475 to 525 °C in optB88-vdW. That rate is an upper bound, and the pressure can be several powers of ten off, so any etching, onset or end of growth there is unsure. At 375 to 400 °C in rev-vdW-DF2; 400 °C in r²SCAN+rVV10; 375 °C in optB88-vdW the cycles don't settle, but swing, and their mean is given. Such swings need the model's uniform layer, and may not be real. Near or below the simulated amounts of N*, DFT's layers rebuild the face or react, so their saturation is unsure, and a real face may go on reacting.", "rev-vdW-DF2": 0.0, "r²SCAN+rVV10": 0.0, "optB88-vdW": 0.0, "RPBE": 0.0}, {"member": "N2H4", "note": "On a nitride the model has only some of the states through which a real cycle may run, and the metal has to lose its halogens and organic ligands before it joins the film. That can decide the outcome, so a lack of growth may be false. In rev-vdW-DF2 a deposit of another composition grows at 400 to 650 °C, which doesn't count as the film. At 400 °C the solids gain 1.0 N for each Mo. MoO2Cl or MoOCl2 leaves as fast as its vapour pressure in the model allows at 450 °C in rev-vdW-DF2; 350 and 500 to 525 °C in r²SCAN+rVV10; 350 and 475 to 525 °C in optB88-vdW. That rate is an upper bound, and the pressure can be several powers of ten off, so any etching, onset or end of growth there is unsure. Near or below the simulated amounts of N*, DFT's layers rebuild the face or react, so their saturation is unsure, and a real face may go on reacting.", "rev-vdW-DF2": 0.0, "r²SCAN+rVV10": 0.0, "optB88-vdW": 0.0, "RPBE": 0.0}, {"member": "NH3", "note": "On a nitride the model has only some of the states through which a real cycle may run, and the metal has to lose its halogens and organic ligands before it joins the film. That can decide the outcome, so a lack of growth may be false. In rev-vdW-DF2 a deposit of another composition grows at 350 to 625 °C, which doesn't count as the film. At 350 °C the solids gain 1.0 N for each Mo. MoO2Cl or MoOCl2 leaves as fast as its vapour pressure in the model allows at 450 °C in rev-vdW-DF2; 350 and 500 to 525 °C in r²SCAN+rVV10; 350 and 475 to 525 °C in optB88-vdW. That rate is an upper bound, and the pressure can be several powers of ten off, so any etching, onset or end of growth there is unsure. Near or below the simulated amounts of N*, DFT's layers rebuild the face or react, so their saturation is unsure, and a real face may go on reacting.", "rev-vdW-DF2": 0.0, "r²SCAN+rVV10": 0.0, "optB88-vdW": 0.0, "RPBE": 0.0}, {"member": "NH3 and then H2", "note": "On a nitride the model has only some of the states through which a real cycle may run, and the metal has to lose its halogens and organic ligands before it joins the film. That can decide the outcome, so a lack of growth may be false. In rev-vdW-DF2 a deposit of another composition grows at 375 to 625 °C, which doesn't count as the film. At 375 °C the solids gain 0.94 N for each Mo. MoO2Cl or MoOCl2 leaves as fast as its vapour pressure in the model allows at 450 °C in rev-vdW-DF2; 350 and 500 to 550 °C in r²SCAN+rVV10; 350 and 475 to 525 °C in optB88-vdW. That rate is an upper bound, and the pressure can be several powers of ten off, so any etching, onset or end of growth there is unsure. At 300 and 375 °C in rev-vdW-DF2; 375 to 400 °C in r²SCAN+rVV10; 400 °C in optB88-vdW the cycles don't settle, but swing, and their mean is given. Such swings need the model's uniform layer, and may not be real. Near or below the simulated amounts of N*, DFT's layers rebuild the face or react, so their saturation is unsure, and a real face may go on reacting.", "rev-vdW-DF2": 0.0, "r²SCAN+rVV10": 0.0, "optB88-vdW": 0.0, "RPBE": 0.0}], "agreement": {"margin": 25.0, "all methods but RPBE": {"on_each_member's_sign": {"agree": 0, "disagree": 0, "too_close_to_tell": 6}, "on_each_pair's_order": {"agree": 0, "disagree": 0, "too_close_to_tell": 15}}, "all methods": {"on_each_member's_sign": {"agree": 0, "disagree": 0, "too_close_to_tell": 6}, "on_each_pair's_order": {"agree": 0, "disagree": 0, "too_close_to_tell": 15}}, "r²SCAN+rVV10 against rev-vdW-DF2": {"on_each_member's_sign": {"agree": 0, "disagree": 0, "too_close_to_tell": 6}, "on_each_pair's_order": {"agree": 0, "disagree": 0, "too_close_to_tell": 15}, "mean_difference": 0.0, "mean_absolute_difference_as_percent_of_the_mean_size": null, "mean_absolute_difference_in_changes_between_members_as_percent_of_their_mean_size": null}, "optB88-vdW against rev-vdW-DF2": {"on_each_member's_sign": {"agree": 0, "disagree": 0, "too_close_to_tell": 6}, "on_each_pair's_order": {"agree": 0, "disagree": 0, "too_close_to_tell": 15}, "mean_difference": 0.0, "mean_absolute_difference_as_percent_of_the_mean_size": null, "mean_absolute_difference_in_changes_between_members_as_percent_of_their_mean_size": null}, "RPBE against rev-vdW-DF2": {"on_each_member's_sign": {"agree": 0, "disagree": 0, "too_close_to_tell": 6}, "on_each_pair's_order": {"agree": 0, "disagree": 0, "too_close_to_tell": 15}, "mean_difference": 0.0, "mean_absolute_difference_as_percent_of_the_mean_size": null, "mean_absolute_difference_in_changes_between_members_as_percent_of_their_mean_size": null}}}]}